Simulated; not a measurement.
{"property": "nucleation of a metal on a surface: a small cluster, flat against heaped", "metal": "Ti", "atoms": 3, "substrate": "monolayer 1T-HfS₂", "series": ["Ti clusters on monolayer 1T-HfS₂, by the number of atoms", "Clusters of 3 atoms on monolayer 1T-HfS₂, by the metal", "Clusters of 3 Ti atoms, by the substrate"], "slab": "It's one free-standing layer. Its cell has 48 atoms.", "method": "Plane-wave PAW DFT, with a dipole correction, a 2×2 k-mesh and 0.03 eV of Gaussian smearing, from which the energies are extrapolated to none. r²SCAN+rVV10 (cutoff 450 eV) chose the structures. PBEsol (420 eV) and rev-vdW-DF2 (420 eV) relaxed those again wherever they give a value, with no wider search. Each of these has its own lattice constant. In the DFT code each final energy had a search for lower electronic states with collinear spins, which doesn't try every magnetic order. There is no spin–orbit, zero-point or thermal term, and no vibrations were calculated. The free atom is in each method's lowest state, which needn't be the real atom's.", "search": "The learned potentials PET-MAD-S v1.6.0 and PET-OMat-S v1.0.0 (with D3) and a third one relaxed 390 random, grown and altered starts, and any that split or came within 4.3 Å of its periodic image was dropped. r²SCAN+rVV10 at 450 eV on a 1×1 k-mesh shifted off Γ began to relax 11 of their low structures, and went on with 4, of which 3 had the full settings. A potential also chose some of the relaxations' steps, but every structure here ends on DFT's own forces (at most 0.06 eV/Å, or 0.08 in the other relaxed methods).", "definitions": "A cluster is heaped if an atom sits on top of others, or stands over 1.2 Å above one and clearly further from the slab, so an upright one counts. Any other is called flat, and can be tilted, puckered or even three-dimensional. Either may be a saddle. One under which a bond of the slab has parted counts apart, as reacted. Reactions, alloying and defects weren't searched for. But for their difference, the energies are of the lower of flat and heaped, and a positive binding is a gain.", "known_errors": "This method missed our own marks against measurements. In r²SCAN+rVV10, dimers' binding on metals had a median error of 47% (0.09 eV; always guessing the measured median gives 34%), too strong in 6 of 14, with the right sign in 10 of 11 changes over 0.1 eV. Lone atoms' binding, nearly all on metals, had a median error of 26% (0.53 eV; always guessing the measured median gives 15%), too strong in 21 of 26, with the right sign in 48 of 62 changes over 0.1 eV. Whether the flat cluster of six is the lower gave the observed wetting in 50 of 59 pairs, and wrongly said 'wets' in 9 and 'does not wet' in 0, while guessing that metals alone are wetted gets 50. No nitride, silica or passivated face was among these. A search of twice the effort from another seed, on 25 random pairs of this sort, ended over 0.1 eV lower for 8 of 129 structures and as much higher for 1 (by at most 1.2 eV, or 11% of that one's binding against free atoms). It found 6 forms that the first hadn't, and missed 3. With a denser mesh (and a metal one layer thicker) or a wider sheet, the binding per atom of 12 clusters of four against free atoms moved by at most 0.09 eV (2%). Heaped less flat moved by at most 0.11 eV (10% of its mean size), but for one case whose new search missed the lowest heap, by 2.0 eV.", "doubts": ["Some of these results are doubtful; see the notes after them."], "energies_eV": {"heaped less flat, for the whole cluster (positive if flat is lower)": {"r²SCAN+rVV10": 2.59, "rev-vdW-DF2": 2.52}, "binding per atom, against lone adatoms": {"r²SCAN+rVV10": -0.09, "PBEsol": -0.05, "rev-vdW-DF2": -0.02}, "binding of the last atom, against a lone adatom": {"r²SCAN+rVV10": 0.03, "PBEsol": -0.01, "rev-vdW-DF2": 0.05}, "energy per atom over the bulk metal": {"r²SCAN+rVV10": 0.82, "PBEsol": 0.54, "rev-vdW-DF2": 0.72}, "binding per atom, against free atoms": {"r²SCAN+rVV10": 4.06, "PBEsol": 5.28, "rev-vdW-DF2": 4.66}}, "agreement_on_the_sign": {"heaped less flat, for the whole cluster (positive if flat is lower)": "all 2 methods agree", "binding per atom, against lone adatoms": "too close to tell, as a value is within 0.04 eV of zero"}, "changes_of_form": ["In PBEsol the heaped cluster became flat."], "reacted_over_the_lowest_intact_in_r²SCAN+rVV10_eV": -0.04, "structures_in_r²SCAN+rVV10": {"surface_cell_ang": [[14.53, 0.0], [7.27, 12.59]], "flat": {"shape": "planar", "raised_atoms": 0, "distances_between_neighbours_ang": [3.2, 3.2, 3.2], "each_atom's_nearest_in_the_slab_ang": ["S 2.31, S 2.31, S 2.44", "S 2.31, S 2.31, S 2.44", "S 2.31, S 2.31, S 2.44"], "heights_over_the_clean_slab's_highest_atom_but_H_ang": [0.94, 0.94, 0.94], "largest_move_of_a_slab_atom_but_H_ang": 0.3, "bader_charge_e": 3.31, "atoms'_Hirshfeld_moments_muB": [0.9, 0.9, 0.9], "moment_of_the_cell_muB": 2.0, "highest_filled_and_lowest_empty_level_on_the_mesh_from_the_vacuum_eV": [-4.31, -4.05], "binding_within_the_cluster_lifted_off_and_frozen_eV": 2.55, "binding_of_that_frozen_cluster_to_the_slab_eV": 9.63, "distance_to_its_periodic_image_ang": 11.3, "atoms_from_its_middle_ang": ["Ti -1.60 -0.92 0.00", "Ti 1.60 -0.92 0.00", "Ti 0.00 1.85 0.00"], "nearest_slab_atoms_ang": ["S 2.05 1.19 -0.83", "S -2.06 1.19 -0.83", "S 0.00 -2.37 -0.83", "S 3.57 -2.06 -0.86", "S 0.00 4.13 -0.86", "S -3.57 -2.06 -0.86", "Hf 0.00 0.00 -2.27", "Hf -1.78 -3.13 -2.44", "Hf -3.60 0.02 -2.44", "Hf 1.82 3.11 -2.44", "Hf 3.60 0.02 -2.44", "Hf -1.82 3.11 -2.44", "Hf 1.78 -3.13 -2.44"]}, "heaped": {"shape": "planar", "raised_atoms": 1, "distances_between_neighbours_ang": [2.52, 2.53, 2.81], "each_atom's_nearest_in_the_slab_ang": ["S 2.32, S 2.40, S 2.41", "S 2.40, S 2.51, S 2.51", "S 3.81"], "heights_over_the_clean_slab's_highest_atom_but_H_ang": [1.04, 1.32, 3.52], "largest_move_of_a_slab_atom_but_H_ang": 0.2, "bader_charge_e": 2.05, "atoms'_Hirshfeld_moments_muB": [-0.3, 0.6, 2.3], "moment_of_the_cell_muB": 2.0, "highest_filled_and_lowest_empty_level_on_the_mesh_from_the_vacuum_eV": [-4.07, -3.9], "binding_within_the_cluster_lifted_off_and_frozen_eV": 3.41, "binding_of_that_frozen_cluster_to_the_slab_eV": 6.18, "distance_to_its_periodic_image_ang": 12.4, "atoms_from_its_middle_ang": ["Ti 1.12 -0.61 -0.92", "Ti -1.07 0.64 -0.64", "Ti -0.05 -0.03 1.56"], "nearest_slab_atoms_ang": ["S 2.93 -1.67 -1.91", "S -2.78 1.63 -2.00", "S 0.93 1.61 -1.81", "S -0.91 -1.57 -1.81", "Hf -0.77 0.47 -3.46", "Hf 2.71 0.49 -3.38", "Hf 0.96 -2.55 -3.38"]}, "reacted": {"shape": "planar", "distances_between_neighbours_ang": [2.82, 2.83, 3.04], "each_atom's_nearest_in_the_slab_ang": ["S 2.31, S 2.34, S 2.47", "S 2.31, S 2.34, S 2.48", "S 2.38, S 2.38, S 2.49, S 2.61"], "heights_over_the_clean_slab's_highest_atom_but_H_ang": [0.64, 0.65, 0.2], "slab_bonds_parted": {"Hf–S": 2}, "largest_move_of_a_slab_atom_but_H_ang": 0.8, "bader_charge_e": 3.07, "atoms'_Hirshfeld_moments_muB": [0.0, -0.6, 0.4], "moment_of_the_cell_muB": 0.0, "highest_filled_and_lowest_empty_level_on_the_mesh_from_the_vacuum_eV": [-4.68, -4.48], "distance_to_its_periodic_image_ang": 11.5, "atoms_from_its_middle_ang": ["Ti 1.44 -0.93 0.14", "Ti -0.08 1.70 0.15", "Ti -1.35 -0.77 -0.30"], "nearest_slab_atoms_ang": ["S 2.00 1.15 -0.69", "S -0.04 -2.73 0.00", "S -2.39 1.35 -0.01", "S 3.57 -2.01 -0.48", "S 0.04 4.10 -0.48", "S -1.71 -0.98 -2.75", "S -3.62 -2.08 -0.31", "Hf 0.38 0.22 -2.52", "Hf 1.73 -3.08 -1.92", "Hf -1.81 3.05 -1.93", "Hf -3.88 0.08 -1.72", "Hf -1.87 -3.40 -1.72", "Hf 1.79 3.16 -2.17", "Hf 3.63 -0.02 -2.18"]}}, "lone_adatom": {"binding_against_the_free_atom_eV": {"r²SCAN+rVV10": 4.15, "PBEsol": 5.33, "rev-vdW-DF2": 4.69}, "in_r²SCAN+rVV10": {"each_atom's_nearest_in_the_slab_ang": ["S 2.35, S 2.35, S 2.35"], "heights_over_the_clean_slab's_highest_atom_but_H_ang": [0.93], "largest_move_of_a_slab_atom_but_H_ang": 0.09, "bader_charge_e": 1.32, "atoms'_Hirshfeld_moments_muB": [1.6], "moment_of_the_cell_muB": 2.0, "work_function_eV": 4.61}}, "free_atom's_unpaired_electrons": {"r²SCAN+rVV10": 4.0, "PBEsol": 4.0, "rev-vdW-DF2": 3.5, "HSE06+D3(BJ)": 2.0}, "bulk_metal_cohesive_energy_eV": {"r²SCAN+rVV10": 4.87, "PBEsol": 5.82, "rev-vdW-DF2": 5.38}, "clean_slab_in_r²SCAN+rVV10": {"band_edges_from_the_vacuum_on_a_3x3_mesh_through_Gamma_eV": [-6.71, -5.08]}, "other_runs": "Those of the lone adatom, the clean slab and the other references are in this pair's record of two atoms, and each smaller cluster's in its own.", "notes_on_the_results": {"doubts": ["The program questioned the state or energy of the heaped cluster of 2 in HSE06+D3(BJ) (changed_filling)."]}, "run_times": ["relaxations with a learned potential, and not DFT, 3 runs (51 atoms): 1 to 9 s each on one shared H100.", "search for a cluster's structures on the learned potential PET-MAD-S v1.6.0 (51 atoms): 209 s on 8 vCPUs (AMD EPYC).", "search for a cluster's structures on the learned potential PET-OMat-S v1.0.0 (51 atoms): 271 s on 8 vCPUs (AMD EPYC).", "r²SCAN+rVV10 points of a first look at a cluster, in the DFT code, 5 runs (51 atoms): 97 to 341 s each on 8 vCPUs (AMD EPYC, AMD EPYC 9755, Intel Xeon).", "r²SCAN+rVV10 points of a first look at a cluster (first steps chosen on PET-MAD-S v1.6.0, corrected to them), in the DFT code, 3 runs (51 atoms): 268 to 426 s each on 8 vCPUs (AMD EPYC, AMD EPYC 9755, Intel Xeon).", "r²SCAN+rVV10 points of a first look at a cluster (first steps chosen on PET-OMat-S v1.0.0, corrected to them), in the DFT code, 3 runs (51 atoms): 229 to 450 s each on 8 vCPUs (AMD EPYC 9755, Intel Xeon).", "r²SCAN+rVV10 points that relax a cluster (first steps chosen on PET-OMat-S v1.0.0, corrected to them), in the DFT code, 2 runs (51 atoms): 586 to 716 s each on 8 vCPUs (AMD EPYC 9755, Intel Xeon).", "r²SCAN+rVV10 points that relax a cluster (first steps chosen on PET-MAD-S v1.6.0, corrected to them), in the DFT code, 2 runs (51 atoms): 294 to 333 s each on 8 vCPUs (AMD EPYC, Intel Xeon).", "r²SCAN+rVV10 points that relax a cluster, with the search for lower states (first steps chosen on PET-OMat-S v1.0.0, corrected to them), in the DFT code, 2 runs (51 atoms): 849 to 1,385 s each on 16 vCPUs (Intel Xeon).", "r²SCAN+rVV10 points that relax a cluster, with the search for lower states (first steps chosen on PET-MAD-S v1.6.0, corrected to them), in the DFT code (51 atoms): 1,245 s on 16 vCPUs (AMD EPYC 9755).", "PBEsol points that relax a cluster, with the search for lower states (first steps chosen on PET-OMat-S v1.0.0, corrected to them), in the DFT code (51 atoms): 638 s on 16 vCPUs (AMD EPYC 9755).", "rev-vdW-DF2 points that relax a cluster, with the search for lower states (first steps chosen on PET-OMat-S v1.0.0, corrected to them), in the DFT code (51 atoms): 732 s on 16 vCPUs (AMD EPYC 9755).", "r²SCAN+rVV10 single points of a cluster lifted off its slab, with the search for lower states, in the DFT code, 2 runs (3 atoms): 338 to 668 s each on 8 vCPUs (AMD EPYC 9755, Intel Xeon).", "PBEsol points that relax a cluster, with the search for lower states (first steps chosen on PET-MAD-S v1.6.0, corrected to them), in the DFT code (51 atoms): 377 s on 16 vCPUs (AMD EPYC).", "rev-vdW-DF2 points that relax a cluster, with the search for lower states (first steps chosen on PET-MAD-S v1.6.0, corrected to them), in the DFT code (51 atoms): 252 s on 16 vCPUs (AMD EPYC)."]}